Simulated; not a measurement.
{"series": "Thermal ALD from Rh(CH2CHCH2)(CO)2 and H2O", "what_changes": "the film or its face", "about": "These values are gathered from the members' own records, and the series may have further members that aren't given here. A pair of members is compared in the methods that have both. The methods disagree on it if two put it in opposite orders, each by more than any stated margin, and it's otherwise too close to tell if one is within that margin. Signs are counted likewise. A percentage is null where the mean size is within the margin. Agreement between methods doesn't show that they're right.", "quantities": [{"quantity": "the lowest temperature at which the film grows, limited or not, in K", "methods_and_checks": ["Our own mean-field simulations of thermal ALD on one face of the film, every 25 °C from 50 to 650 °C, with rate constants from plane-wave DFT: rev-vdW-DF2's structures and vibrations, and each functional's single points. Doses are 10 Pa of the precursor for 2 s and 100 Pa of each co-reactant for 10 s. optB88-vdW is close kin to rev-vdW-DF2, and RPBE has no dispersion, which can give a molecule a false barrier to landing. The model has only the film's own surface and buries free carbon only where a quantity says so, so it can miss the decomposition that ends a real window. It assumes that by-products never return, so that an uphill cycle can run, that a dose of Si or B limits itself, and that just one layer of a compound film can react in a cycle, and mixes freely. It also assumes that H and a co-reactant's own species don't crowd the precursor's, though in DFT's layers they do. Many windows rest on that, so a note gives rev-vdW-DF2's value with shared crowding where it differs. Each cycle has its own list of steps, whose choice can change a carbon-bearing precursor's growth hundreds of times, and decide whether there is any. A full layer can jam, since a step's products need their whole size in it, which can give a false lack of growth. Growth can be very sensitive to those sizes: making one residue 7% smaller cut one cycle's a hundredfold, and giving fragments that differ only in H their own sizes, in place of one, moved some onsets by over 200 K, in several functionals alike. Growth counts as the film's where it's near its composition, the precursor doesn't go on depositing with its residues, and no one foreign solid stays favoured, with over one atom a nm² of its foreign elements on the face, through all the doses (in unlimited growth, the precursor's) of the last cycle, or of most of the last ones where they swing. One usually is after some dose, so a real film may be impure. Growth doesn't count as self-limited where a longer dose of the precursor, or of a co-reactant with Al or Zn, was found to raise the deposit steeply, to several layers. All four functionals put every checked deposition from a halide, a carbonyl or RuO4 too far uphill, by about half of its enthalpy's mean size, so a lack of growth, or etching, may be false even where they agree. This model missed our pass mark against published processes (70% of each outcome right, and temperatures within 50 K, better than guessing their median and 75% in order). So did an earlier version, whose cases guided its changes. It ran at its own doses, on flat faces, and is fitted to no case, but wasn't built blind to any. Growth counted, self-limited or not, at any temperature that the paper tried, unless one foreign solid stayed favoured. The figures are rev-vdW-DF2's. Its new cases are too few for a pass. Of 6 processes that grew the metal, it grew it in 3, but all of those are just old cases with one more dose. In 6 that grew an oxide or a nitride, it grew no metal, but nothing else either. For 7 precursors, its temperatures of decomposition were a mean 219 K from the published ones (42% of the absolute temperature; +162 K with its sign), or 120 K (23%; +40 K) if their carbon can become graphite, against 85 K for guessing their median. Many of the published ones are only upper bounds, and one is disputed. On the old cases, which are no test of the changes, it grew the metal in 19 of the 24 that did (RPBE in 4, and rev-vdW-DF2 in 2 if every adsorbate crowds every other), and wrongly in 3 of the 11 that didn't. It was off by 78 K (16%; +58 K) in 18 lowest reported temperatures of growth, against 47 K for guessing, and by 267 K (50%; +255 K) in 8 of decomposition, or 126 K (24%; +37 K) with graphite, against 86 K. Temperatures outside 50 to 650 °C count as those ends, and without graphite 9 of the 15 precursors didn't decompose below 650 °C. Most of the processes that grew the metal burn the ligands of Ru, Rh or Ir, and none confirms the model's growth from a chloride, or of a silicide or an aluminide. The model also missed our pass mark on published processes for Co, Cu, Ni, Pt, W and four nitrides, with no silicide or aluminide among them. They were listed beforehand, but the model was then changed after runs on closely related cycles, and a few weren't calculated. In rev-vdW-DF2 it grew the metal in 13 of 15 that did (7 if every adsorbate crowds every other, and 4 in RPBE), though two of those were only a Cu precursor's own decomposition. The count stayed at 13 until more of nitrogen's steps were added, which made it 14, but that came after these results had been seen, so the gain is no test. It grew the metal in just 2 of 12 more that had been set aside as poorer tests. It grew a conducting nitride in 2 of 10 that did, and only from 450 °C. Of 28 that gave an oxide, another nitride or nothing, it wrongly grew the conductor in 11 (4 with that crowding), and nothing in 14. With O₂ or O₃ as the only co-reactant, all 12 processes of Co, Cu, Ni and W really gave oxides, but it gave the metal in 7. It was off by a mean 122 K (23% of the absolute temperature; +89 K with its sign) in 11 lowest reported temperatures of growth, most of all on the nitrides, against 79 K for guessing their median. In 11 temperatures of decomposition, many only bounds and none on Cu or Ni, it was off by 264 K (51%; +264 K), or 135 K (26%; +84 K) with graphite, against 66 K. Those figures count as 650 °C the 2 that didn't grow below that, and the 7 that didn't decompose (1 with graphite)."], "members": [{"member": "Rh(100)", "note": "With shared crowding, none. The cycles already deposit from 473 K in rev-vdW-DF2 (solid C), 498 K in r²SCAN+rVV10 (solid C), 448 K in optB88-vdW (solid C) and 523 K in RPBE (solid C), and only the favouring of that solid keeps this from counting. How much of it would form wasn't calculated. At 325 °C rev-vdW-DF2 favours solid C after Rh(CH2CHCH2)(CO)2, by 0.94 eV an atom. The model keeps such atoms on top, for another dose to remove, so a real film may be less pure, or that solid. The precursor's carbon has no sink in the model's main runs, so any that stays shuts the face, and limits the growth by assumption. A lack of deposition by the precursor alone, or a window's upper end, is therefore no sign that it's stable. In the other limit, if its carbon can also become graphite with no barrier, which may be too easy, the precursor alone first goes on depositing at 175 °C in rev-vdW-DF2. Only bare C atoms and chains become graphite, so any other fragments can jam the face, and delay that by over 100 K. Near or below the simulated amounts of C* and O*, DFT's layers rebuild the face or react, so their saturation is unsure, and a real face may go on reacting.", "rev-vdW-DF2": 498.0, "r²SCAN+rVV10": 548.0, "optB88-vdW": 498.0, "RPBE": 573.0}, {"member": "Rh(111)", "note": "None up to 923 K in rev-vdW-DF2, r²SCAN+rVV10, optB88-vdW and RPBE. The cycles already deposit from 498 K in rev-vdW-DF2 (solid C), 498 K in r²SCAN+rVV10 (solid C), 473 K in optB88-vdW (solid C) and 473 K in RPBE (solid C), and only the favouring of that solid keeps this from counting. How much of it would form wasn't calculated. The precursor's carbon has no sink in the model's main runs, so any that stays shuts the face, and limits the growth by assumption. A lack of deposition by the precursor alone, or a window's upper end, is therefore no sign that it's stable. In the other limit, if its carbon can also become graphite with no barrier, which may be too easy, the precursor alone first goes on depositing at 200 °C in rev-vdW-DF2. Only bare C atoms and chains become graphite, so any other fragments can jam the face, and delay that by over 100 K."}, {"member": "Rh(211)", "note": "With shared crowding, none. The cycles already deposit from 448 K in rev-vdW-DF2 (solid C), 448 K in r²SCAN+rVV10 (solid C) and 423 K in RPBE (solid C), and only the favouring of that solid keeps this from counting. How much of it would form wasn't calculated. At 300 °C rev-vdW-DF2 favours solid C after Rh(CH2CHCH2)(CO)2, by 1.20 eV an atom. The model keeps such atoms on top, for another dose to remove, so a real film may be less pure, or that solid. In the model all sites are alike, and each fragment and top has the best place that was found, so on this face every site can act as the step's edge, and the terraces have no paths of their own. As the precursor lands, a ligand already lets go of much of its hold on the metal, so its binding includes that, and its first barriers aren't those of the whole molecule. Whether a search finds such a form is partly chance, and can make similar precursors' binding differ by over 2 eV. The precursor's carbon has no sink in the model's main runs, so any that stays shuts the face, and limits the growth by assumption. A lack of deposition by the precursor alone, or a window's upper end, is therefore no sign that it's stable. In the other limit, if its carbon can also become graphite with no barrier, which may be too easy, the precursor alone first goes on depositing at 200 °C in rev-vdW-DF2. Only bare C atoms and chains become graphite, so any other fragments can jam the face, and delay that by over 100 K.", "rev-vdW-DF2": 473.0, "r²SCAN+rVV10": 498.0, "optB88-vdW": 498.0, "RPBE": 548.0}], "agreement": {"margin": 25.0, "all methods but RPBE": {"on_each_member's_sign": {"agree": 2, "disagree": 0}, "on_each_pair's_order": {"agree": 0, "disagree": 0, "too_close_to_tell": 1}}, "all methods": {"on_each_member's_sign": {"agree": 2, "disagree": 0}, "on_each_pair's_order": {"agree": 0, "disagree": 0, "too_close_to_tell": 1}}, "r²SCAN+rVV10 against rev-vdW-DF2": {"on_each_member's_sign": {"agree": 2, "disagree": 0}, "on_each_pair's_order": {"agree": 0, "disagree": 0, "too_close_to_tell": 1}, "mean_difference": 37.5, "mean_absolute_difference_as_percent_of_the_mean_size": 7.7, "mean_absolute_difference_in_changes_between_members_as_percent_of_their_mean_size": null}, "optB88-vdW against rev-vdW-DF2": {"on_each_member's_sign": {"agree": 2, "disagree": 0}, "on_each_pair's_order": {"agree": 0, "disagree": 0, "too_close_to_tell": 1}, "mean_difference": 12.5, "mean_absolute_difference_as_percent_of_the_mean_size": 2.6, "mean_absolute_difference_in_changes_between_members_as_percent_of_their_mean_size": null}, "RPBE against rev-vdW-DF2": {"on_each_member's_sign": {"agree": 2, "disagree": 0}, "on_each_pair's_order": {"agree": 0, "disagree": 0, "too_close_to_tell": 1}, "mean_difference": 75.0, "mean_absolute_difference_as_percent_of_the_mean_size": 15.4, "mean_absolute_difference_in_changes_between_members_as_percent_of_their_mean_size": null}}}, {"quantity": "the lowest temperature at which the precursor by itself goes on depositing its metal, or a carbide, nitride, oxide or phosphide of it, in K", "methods_and_checks": ["Our own mean-field simulations of thermal ALD on one face of the film, every 25 °C from 50 to 650 °C, with rate constants from plane-wave DFT: rev-vdW-DF2's structures and vibrations, and each functional's single points. Doses are 10 Pa of the precursor for 2 s and 100 Pa of each co-reactant for 10 s. optB88-vdW is close kin to rev-vdW-DF2, and RPBE has no dispersion, which can give a molecule a false barrier to landing. The model has only the film's own surface and buries free carbon only where a quantity says so, so it can miss the decomposition that ends a real window. It assumes that by-products never return, so that an uphill cycle can run, that a dose of Si or B limits itself, and that just one layer of a compound film can react in a cycle, and mixes freely. It also assumes that H and a co-reactant's own species don't crowd the precursor's, though in DFT's layers they do. Many windows rest on that, so a note gives rev-vdW-DF2's value with shared crowding where it differs. Each cycle has its own list of steps, whose choice can change a carbon-bearing precursor's growth hundreds of times, and decide whether there is any. A full layer can jam, since a step's products need their whole size in it, which can give a false lack of growth. Growth can be very sensitive to those sizes: making one residue 7% smaller cut one cycle's a hundredfold, and giving fragments that differ only in H their own sizes, in place of one, moved some onsets by over 200 K, in several functionals alike. Growth counts as the film's where it's near its composition, the precursor doesn't go on depositing with its residues, and no one foreign solid stays favoured, with over one atom a nm² of its foreign elements on the face, through all the doses (in unlimited growth, the precursor's) of the last cycle, or of most of the last ones where they swing. One usually is after some dose, so a real film may be impure. Growth doesn't count as self-limited where a longer dose of the precursor, or of a co-reactant with Al or Zn, was found to raise the deposit steeply, to several layers. All four functionals put every checked deposition from a halide, a carbonyl or RuO4 too far uphill, by about half of its enthalpy's mean size, so a lack of growth, or etching, may be false even where they agree. This model missed our pass mark against published processes (70% of each outcome right, and temperatures within 50 K, better than guessing their median and 75% in order). So did an earlier version, whose cases guided its changes. It ran at its own doses, on flat faces, and is fitted to no case, but wasn't built blind to any. Growth counted, self-limited or not, at any temperature that the paper tried, unless one foreign solid stayed favoured. The figures are rev-vdW-DF2's. Its new cases are too few for a pass. Of 6 processes that grew the metal, it grew it in 3, but all of those are just old cases with one more dose. In 6 that grew an oxide or a nitride, it grew no metal, but nothing else either. For 7 precursors, its temperatures of decomposition were a mean 219 K from the published ones (42% of the absolute temperature; +162 K with its sign), or 120 K (23%; +40 K) if their carbon can become graphite, against 85 K for guessing their median. Many of the published ones are only upper bounds, and one is disputed. On the old cases, which are no test of the changes, it grew the metal in 19 of the 24 that did (RPBE in 4, and rev-vdW-DF2 in 2 if every adsorbate crowds every other), and wrongly in 3 of the 11 that didn't. It was off by 78 K (16%; +58 K) in 18 lowest reported temperatures of growth, against 47 K for guessing, and by 267 K (50%; +255 K) in 8 of decomposition, or 126 K (24%; +37 K) with graphite, against 86 K. Temperatures outside 50 to 650 °C count as those ends, and without graphite 9 of the 15 precursors didn't decompose below 650 °C. Most of the processes that grew the metal burn the ligands of Ru, Rh or Ir, and none confirms the model's growth from a chloride, or of a silicide or an aluminide. The model also missed our pass mark on published processes for Co, Cu, Ni, Pt, W and four nitrides, with no silicide or aluminide among them. They were listed beforehand, but the model was then changed after runs on closely related cycles, and a few weren't calculated. In rev-vdW-DF2 it grew the metal in 13 of 15 that did (7 if every adsorbate crowds every other, and 4 in RPBE), though two of those were only a Cu precursor's own decomposition. The count stayed at 13 until more of nitrogen's steps were added, which made it 14, but that came after these results had been seen, so the gain is no test. It grew the metal in just 2 of 12 more that had been set aside as poorer tests. It grew a conducting nitride in 2 of 10 that did, and only from 450 °C. Of 28 that gave an oxide, another nitride or nothing, it wrongly grew the conductor in 11 (4 with that crowding), and nothing in 14. With O₂ or O₃ as the only co-reactant, all 12 processes of Co, Cu, Ni and W really gave oxides, but it gave the metal in 7. It was off by a mean 122 K (23% of the absolute temperature; +89 K with its sign) in 11 lowest reported temperatures of growth, most of all on the nitrides, against 79 K for guessing their median. In 11 temperatures of decomposition, many only bounds and none on Cu or Ni, it was off by 264 K (51%; +264 K), or 135 K (26%; +84 K) with graphite, against 66 K. Those figures count as 650 °C the 2 that didn't grow below that, and the 7 that didn't decompose (1 with graphite)."], "members": [{"member": "Rh(100)", "note": "No temperature can be given in rev-vdW-DF2, r²SCAN+rVV10, optB88-vdW and RPBE. The precursor's carbon has no sink in the model's main runs, so any that stays shuts the face, and limits the growth by assumption. A lack of deposition by the precursor alone, or a window's upper end, is therefore no sign that it's stable. In the other limit, if its carbon can also become graphite with no barrier, which may be too easy, the precursor alone first goes on depositing at 175 °C in rev-vdW-DF2. Only bare C atoms and chains become graphite, so any other fragments can jam the face, and delay that by over 100 K. Near or below the simulated amounts of C* and O*, DFT's layers rebuild the face or react, so their saturation is unsure, and a real face may go on reacting."}, {"member": "Rh(111)", "note": "With shared crowding, 473 K. The precursor's carbon has no sink in the model's main runs, so any that stays shuts the face, and limits the growth by assumption. A lack of deposition by the precursor alone, or a window's upper end, is therefore no sign that it's stable. In the other limit, if its carbon can also become graphite with no barrier, which may be too easy, the precursor alone first goes on depositing at 200 °C in rev-vdW-DF2. Only bare C atoms and chains become graphite, so any other fragments can jam the face, and delay that by over 100 K.", "rev-vdW-DF2": 498.0, "r²SCAN+rVV10": 498.0, "optB88-vdW": 473.0, "RPBE": 473.0}, {"member": "Rh(211)", "note": "With shared crowding, 523 K. In the model all sites are alike, and each fragment and top has the best place that was found, so on this face every site can act as the step's edge, and the terraces have no paths of their own. As the precursor lands, a ligand already lets go of much of its hold on the metal, so its binding includes that, and its first barriers aren't those of the whole molecule. Whether a search finds such a form is partly chance, and can make similar precursors' binding differ by over 2 eV. The precursor's carbon has no sink in the model's main runs, so any that stays shuts the face, and limits the growth by assumption. A lack of deposition by the precursor alone, or a window's upper end, is therefore no sign that it's stable. In the other limit, if its carbon can also become graphite with no barrier, which may be too easy, the precursor alone first goes on depositing at 200 °C in rev-vdW-DF2. Only bare C atoms and chains become graphite, so any other fragments can jam the face, and delay that by over 100 K.", "rev-vdW-DF2": 723.0, "r²SCAN+rVV10": 748.0, "optB88-vdW": 548.0, "RPBE": 723.0}], "agreement": {"margin": 25.0, "all methods but RPBE": {"on_each_member's_sign": {"agree": 2, "disagree": 0}, "on_each_pair's_order": {"agree": 1, "disagree": 0}}, "all methods": {"on_each_member's_sign": {"agree": 2, "disagree": 0}, "on_each_pair's_order": {"agree": 1, "disagree": 0}}, "r²SCAN+rVV10 against rev-vdW-DF2": {"on_each_member's_sign": {"agree": 2, "disagree": 0}, "on_each_pair's_order": {"agree": 1, "disagree": 0}, "mean_difference": 12.5, "mean_absolute_difference_as_percent_of_the_mean_size": 2.0, "mean_absolute_difference_in_changes_between_members_as_percent_of_their_mean_size": 11.1}, "optB88-vdW against rev-vdW-DF2": {"on_each_member's_sign": {"agree": 2, "disagree": 0}, "on_each_pair's_order": {"agree": 1, "disagree": 0}, "mean_difference": -100.0, "mean_absolute_difference_as_percent_of_the_mean_size": 16.4, "mean_absolute_difference_in_changes_between_members_as_percent_of_their_mean_size": 66.7}, "RPBE against rev-vdW-DF2": {"on_each_member's_sign": {"agree": 2, "disagree": 0}, "on_each_pair's_order": {"agree": 1, "disagree": 0}, "mean_difference": -12.5, "mean_absolute_difference_as_percent_of_the_mean_size": 2.0, "mean_absolute_difference_in_changes_between_members_as_percent_of_their_mean_size": 11.1}}}, {"quantity": "the lowest temperature at which one dose of the precursor by itself leaves a C atom a nm² in broken ligands, in K", "methods_and_checks": ["Our own mean-field simulations of thermal ALD on one face of the film, every 25 °C from 50 to 650 °C, with rate constants from plane-wave DFT: rev-vdW-DF2's structures and vibrations, and each functional's single points. Doses are 10 Pa of the precursor for 2 s and 100 Pa of each co-reactant for 10 s. optB88-vdW is close kin to rev-vdW-DF2, and RPBE has no dispersion, which can give a molecule a false barrier to landing. The model has only the film's own surface and buries free carbon only where a quantity says so, so it can miss the decomposition that ends a real window. It assumes that by-products never return, so that an uphill cycle can run, that a dose of Si or B limits itself, and that just one layer of a compound film can react in a cycle, and mixes freely. It also assumes that H and a co-reactant's own species don't crowd the precursor's, though in DFT's layers they do. Many windows rest on that, so a note gives rev-vdW-DF2's value with shared crowding where it differs. Each cycle has its own list of steps, whose choice can change a carbon-bearing precursor's growth hundreds of times, and decide whether there is any. A full layer can jam, since a step's products need their whole size in it, which can give a false lack of growth. Growth can be very sensitive to those sizes: making one residue 7% smaller cut one cycle's a hundredfold, and giving fragments that differ only in H their own sizes, in place of one, moved some onsets by over 200 K, in several functionals alike. Growth counts as the film's where it's near its composition, the precursor doesn't go on depositing with its residues, and no one foreign solid stays favoured, with over one atom a nm² of its foreign elements on the face, through all the doses (in unlimited growth, the precursor's) of the last cycle, or of most of the last ones where they swing. One usually is after some dose, so a real film may be impure. Growth doesn't count as self-limited where a longer dose of the precursor, or of a co-reactant with Al or Zn, was found to raise the deposit steeply, to several layers. All four functionals put every checked deposition from a halide, a carbonyl or RuO4 too far uphill, by about half of its enthalpy's mean size, so a lack of growth, or etching, may be false even where they agree. This model missed our pass mark against published processes (70% of each outcome right, and temperatures within 50 K, better than guessing their median and 75% in order). So did an earlier version, whose cases guided its changes. It ran at its own doses, on flat faces, and is fitted to no case, but wasn't built blind to any. Growth counted, self-limited or not, at any temperature that the paper tried, unless one foreign solid stayed favoured. The figures are rev-vdW-DF2's. Its new cases are too few for a pass. Of 6 processes that grew the metal, it grew it in 3, but all of those are just old cases with one more dose. In 6 that grew an oxide or a nitride, it grew no metal, but nothing else either. For 7 precursors, its temperatures of decomposition were a mean 219 K from the published ones (42% of the absolute temperature; +162 K with its sign), or 120 K (23%; +40 K) if their carbon can become graphite, against 85 K for guessing their median. Many of the published ones are only upper bounds, and one is disputed. On the old cases, which are no test of the changes, it grew the metal in 19 of the 24 that did (RPBE in 4, and rev-vdW-DF2 in 2 if every adsorbate crowds every other), and wrongly in 3 of the 11 that didn't. It was off by 78 K (16%; +58 K) in 18 lowest reported temperatures of growth, against 47 K for guessing, and by 267 K (50%; +255 K) in 8 of decomposition, or 126 K (24%; +37 K) with graphite, against 86 K. Temperatures outside 50 to 650 °C count as those ends, and without graphite 9 of the 15 precursors didn't decompose below 650 °C. Most of the processes that grew the metal burn the ligands of Ru, Rh or Ir, and none confirms the model's growth from a chloride, or of a silicide or an aluminide. The model also missed our pass mark on published processes for Co, Cu, Ni, Pt, W and four nitrides, with no silicide or aluminide among them. They were listed beforehand, but the model was then changed after runs on closely related cycles, and a few weren't calculated. In rev-vdW-DF2 it grew the metal in 13 of 15 that did (7 if every adsorbate crowds every other, and 4 in RPBE), though two of those were only a Cu precursor's own decomposition. The count stayed at 13 until more of nitrogen's steps were added, which made it 14, but that came after these results had been seen, so the gain is no test. It grew the metal in just 2 of 12 more that had been set aside as poorer tests. It grew a conducting nitride in 2 of 10 that did, and only from 450 °C. Of 28 that gave an oxide, another nitride or nothing, it wrongly grew the conductor in 11 (4 with that crowding), and nothing in 14. With O₂ or O₃ as the only co-reactant, all 12 processes of Co, Cu, Ni and W really gave oxides, but it gave the metal in 7. It was off by a mean 122 K (23% of the absolute temperature; +89 K with its sign) in 11 lowest reported temperatures of growth, most of all on the nitrides, against 79 K for guessing their median. In 11 temperatures of decomposition, many only bounds and none on Cu or Ni, it was off by 264 K (51%; +264 K), or 135 K (26%; +84 K) with graphite, against 66 K. Those figures count as 650 °C the 2 that didn't grow below that, and the 7 that didn't decompose (1 with graphite)."], "members": [{"member": "Rh(100)", "note": "Perhaps lower in rev-vdW-DF2, r²SCAN+rVV10, optB88-vdW and RPBE. The precursor's carbon has no sink in the model's main runs, so any that stays shuts the face, and limits the growth by assumption. A lack of deposition by the precursor alone, or a window's upper end, is therefore no sign that it's stable. In the other limit, if its carbon can also become graphite with no barrier, which may be too easy, the precursor alone first goes on depositing at 175 °C in rev-vdW-DF2. Only bare C atoms and chains become graphite, so any other fragments can jam the face, and delay that by over 100 K. Near or below the simulated amounts of C* and O*, DFT's layers rebuild the face or react, so their saturation is unsure, and a real face may go on reacting.", "rev-vdW-DF2": 323.0, "r²SCAN+rVV10": 323.0, "optB88-vdW": 323.0, "RPBE": 323.0}, {"member": "Rh(111)", "note": "Perhaps lower in rev-vdW-DF2, r²SCAN+rVV10, optB88-vdW and RPBE. The precursor's carbon has no sink in the model's main runs, so any that stays shuts the face, and limits the growth by assumption. A lack of deposition by the precursor alone, or a window's upper end, is therefore no sign that it's stable. In the other limit, if its carbon can also become graphite with no barrier, which may be too easy, the precursor alone first goes on depositing at 200 °C in rev-vdW-DF2. Only bare C atoms and chains become graphite, so any other fragments can jam the face, and delay that by over 100 K.", "rev-vdW-DF2": 323.0, "r²SCAN+rVV10": 323.0, "optB88-vdW": 323.0, "RPBE": 323.0}, {"member": "Rh(211)", "note": "Perhaps lower in rev-vdW-DF2, r²SCAN+rVV10, optB88-vdW and RPBE. In the model all sites are alike, and each fragment and top has the best place that was found, so on this face every site can act as the step's edge, and the terraces have no paths of their own. As the precursor lands, a ligand already lets go of much of its hold on the metal, so its binding includes that, and its first barriers aren't those of the whole molecule. Whether a search finds such a form is partly chance, and can make similar precursors' binding differ by over 2 eV. The precursor's carbon has no sink in the model's main runs, so any that stays shuts the face, and limits the growth by assumption. A lack of deposition by the precursor alone, or a window's upper end, is therefore no sign that it's stable. In the other limit, if its carbon can also become graphite with no barrier, which may be too easy, the precursor alone first goes on depositing at 200 °C in rev-vdW-DF2. Only bare C atoms and chains become graphite, so any other fragments can jam the face, and delay that by over 100 K.", "rev-vdW-DF2": 323.0, "r²SCAN+rVV10": 323.0, "optB88-vdW": 323.0, "RPBE": 323.0}], "agreement": {"margin": 25.0, "all methods but RPBE": {"on_each_member's_sign": {"agree": 3, "disagree": 0}, "on_each_pair's_order": {"agree": 0, "disagree": 0, "too_close_to_tell": 3}}, "all methods": {"on_each_member's_sign": {"agree": 3, "disagree": 0}, "on_each_pair's_order": {"agree": 0, "disagree": 0, "too_close_to_tell": 3}}, "r²SCAN+rVV10 against rev-vdW-DF2": {"on_each_member's_sign": {"agree": 3, "disagree": 0}, "on_each_pair's_order": {"agree": 0, "disagree": 0, "too_close_to_tell": 3}, "mean_difference": 0.0, "mean_absolute_difference_as_percent_of_the_mean_size": 0.0, "mean_absolute_difference_in_changes_between_members_as_percent_of_their_mean_size": null}, "optB88-vdW against rev-vdW-DF2": {"on_each_member's_sign": {"agree": 3, "disagree": 0}, "on_each_pair's_order": {"agree": 0, "disagree": 0, "too_close_to_tell": 3}, "mean_difference": 0.0, "mean_absolute_difference_as_percent_of_the_mean_size": 0.0, "mean_absolute_difference_in_changes_between_members_as_percent_of_their_mean_size": null}, "RPBE against rev-vdW-DF2": {"on_each_member's_sign": {"agree": 3, "disagree": 0}, "on_each_pair's_order": {"agree": 0, "disagree": 0, "too_close_to_tell": 3}, "mean_difference": 0.0, "mean_absolute_difference_as_percent_of_the_mean_size": 0.0, "mean_absolute_difference_in_changes_between_members_as_percent_of_their_mean_size": null}}}, {"quantity": "the lowest temperature at which the precursor by itself goes on depositing if its carbon can also become graphite with no barrier, in K", "methods_and_checks": ["Our own mean-field simulations of thermal ALD on one face of the film, every 25 °C from 50 to 650 °C, with rate constants from plane-wave DFT: rev-vdW-DF2's structures and vibrations, and each functional's single points. Doses are 10 Pa of the precursor for 2 s and 100 Pa of each co-reactant for 10 s. optB88-vdW is close kin to rev-vdW-DF2, and RPBE has no dispersion, which can give a molecule a false barrier to landing. The model has only the film's own surface and buries free carbon only where a quantity says so, so it can miss the decomposition that ends a real window. It assumes that by-products never return, so that an uphill cycle can run, that a dose of Si or B limits itself, and that just one layer of a compound film can react in a cycle, and mixes freely. It also assumes that H and a co-reactant's own species don't crowd the precursor's, though in DFT's layers they do. Many windows rest on that, so a note gives rev-vdW-DF2's value with shared crowding where it differs. Each cycle has its own list of steps, whose choice can change a carbon-bearing precursor's growth hundreds of times, and decide whether there is any. A full layer can jam, since a step's products need their whole size in it, which can give a false lack of growth. Growth can be very sensitive to those sizes: making one residue 7% smaller cut one cycle's a hundredfold, and giving fragments that differ only in H their own sizes, in place of one, moved some onsets by over 200 K, in several functionals alike. Growth counts as the film's where it's near its composition, the precursor doesn't go on depositing with its residues, and no one foreign solid stays favoured, with over one atom a nm² of its foreign elements on the face, through all the doses (in unlimited growth, the precursor's) of the last cycle, or of most of the last ones where they swing. One usually is after some dose, so a real film may be impure. Growth doesn't count as self-limited where a longer dose of the precursor, or of a co-reactant with Al or Zn, was found to raise the deposit steeply, to several layers. All four functionals put every checked deposition from a halide, a carbonyl or RuO4 too far uphill, by about half of its enthalpy's mean size, so a lack of growth, or etching, may be false even where they agree. This model missed our pass mark against published processes (70% of each outcome right, and temperatures within 50 K, better than guessing their median and 75% in order). So did an earlier version, whose cases guided its changes. It ran at its own doses, on flat faces, and is fitted to no case, but wasn't built blind to any. Growth counted, self-limited or not, at any temperature that the paper tried, unless one foreign solid stayed favoured. The figures are rev-vdW-DF2's. Its new cases are too few for a pass. Of 6 processes that grew the metal, it grew it in 3, but all of those are just old cases with one more dose. In 6 that grew an oxide or a nitride, it grew no metal, but nothing else either. For 7 precursors, its temperatures of decomposition were a mean 219 K from the published ones (42% of the absolute temperature; +162 K with its sign), or 120 K (23%; +40 K) if their carbon can become graphite, against 85 K for guessing their median. Many of the published ones are only upper bounds, and one is disputed. On the old cases, which are no test of the changes, it grew the metal in 19 of the 24 that did (RPBE in 4, and rev-vdW-DF2 in 2 if every adsorbate crowds every other), and wrongly in 3 of the 11 that didn't. It was off by 78 K (16%; +58 K) in 18 lowest reported temperatures of growth, against 47 K for guessing, and by 267 K (50%; +255 K) in 8 of decomposition, or 126 K (24%; +37 K) with graphite, against 86 K. Temperatures outside 50 to 650 °C count as those ends, and without graphite 9 of the 15 precursors didn't decompose below 650 °C. Most of the processes that grew the metal burn the ligands of Ru, Rh or Ir, and none confirms the model's growth from a chloride, or of a silicide or an aluminide. The model also missed our pass mark on published processes for Co, Cu, Ni, Pt, W and four nitrides, with no silicide or aluminide among them. They were listed beforehand, but the model was then changed after runs on closely related cycles, and a few weren't calculated. In rev-vdW-DF2 it grew the metal in 13 of 15 that did (7 if every adsorbate crowds every other, and 4 in RPBE), though two of those were only a Cu precursor's own decomposition. The count stayed at 13 until more of nitrogen's steps were added, which made it 14, but that came after these results had been seen, so the gain is no test. It grew the metal in just 2 of 12 more that had been set aside as poorer tests. It grew a conducting nitride in 2 of 10 that did, and only from 450 °C. Of 28 that gave an oxide, another nitride or nothing, it wrongly grew the conductor in 11 (4 with that crowding), and nothing in 14. With O₂ or O₃ as the only co-reactant, all 12 processes of Co, Cu, Ni and W really gave oxides, but it gave the metal in 7. It was off by a mean 122 K (23% of the absolute temperature; +89 K with its sign) in 11 lowest reported temperatures of growth, most of all on the nitrides, against 79 K for guessing their median. In 11 temperatures of decomposition, many only bounds and none on Cu or Ni, it was off by 264 K (51%; +264 K), or 135 K (26%; +84 K) with graphite, against 66 K. Those figures count as 650 °C the 2 that didn't grow below that, and the 7 that didn't decompose (1 with graphite)."], "members": [{"member": "Rh(100)", "note": "With shared crowding, 498 K. The precursor's carbon has no sink in the model's main runs, so any that stays shuts the face, and limits the growth by assumption. A lack of deposition by the precursor alone, or a window's upper end, is therefore no sign that it's stable. In the other limit, if its carbon can also become graphite with no barrier, which may be too easy, the precursor alone first goes on depositing at 175 °C in rev-vdW-DF2. Only bare C atoms and chains become graphite, so any other fragments can jam the face, and delay that by over 100 K. Near or below the simulated amounts of C* and O*, DFT's layers rebuild the face or react, so their saturation is unsure, and a real face may go on reacting.", "rev-vdW-DF2": 448.0, "r²SCAN+rVV10": 448.0, "optB88-vdW": 448.0, "RPBE": 473.0}, {"member": "Rh(111)", "note": "The precursor's carbon has no sink in the model's main runs, so any that stays shuts the face, and limits the growth by assumption. A lack of deposition by the precursor alone, or a window's upper end, is therefore no sign that it's stable. In the other limit, if its carbon can also become graphite with no barrier, which may be too easy, the precursor alone first goes on depositing at 200 °C in rev-vdW-DF2. Only bare C atoms and chains become graphite, so any other fragments can jam the face, and delay that by over 100 K.", "rev-vdW-DF2": 473.0, "r²SCAN+rVV10": 498.0, "optB88-vdW": 448.0, "RPBE": 448.0}, {"member": "Rh(211)", "note": "In the model all sites are alike, and each fragment and top has the best place that was found, so on this face every site can act as the step's edge, and the terraces have no paths of their own. As the precursor lands, a ligand already lets go of much of its hold on the metal, so its binding includes that, and its first barriers aren't those of the whole molecule. Whether a search finds such a form is partly chance, and can make similar precursors' binding differ by over 2 eV. The precursor's carbon has no sink in the model's main runs, so any that stays shuts the face, and limits the growth by assumption. A lack of deposition by the precursor alone, or a window's upper end, is therefore no sign that it's stable. In the other limit, if its carbon can also become graphite with no barrier, which may be too easy, the precursor alone first goes on depositing at 200 °C in rev-vdW-DF2. Only bare C atoms and chains become graphite, so any other fragments can jam the face, and delay that by over 100 K.", "rev-vdW-DF2": 473.0, "r²SCAN+rVV10": 473.0, "optB88-vdW": 498.0, "RPBE": 448.0}], "agreement": {"margin": 25.0, "all methods but RPBE": {"on_each_member's_sign": {"agree": 3, "disagree": 0}, "on_each_pair's_order": {"agree": 0, "disagree": 0, "too_close_to_tell": 3}}, "all methods": {"on_each_member's_sign": {"agree": 3, "disagree": 0}, "on_each_pair's_order": {"agree": 0, "disagree": 0, "too_close_to_tell": 3}}, "r²SCAN+rVV10 against rev-vdW-DF2": {"on_each_member's_sign": {"agree": 3, "disagree": 0}, "on_each_pair's_order": {"agree": 0, "disagree": 0, "too_close_to_tell": 3}, "mean_difference": 8.33, "mean_absolute_difference_as_percent_of_the_mean_size": 1.8, "mean_absolute_difference_in_changes_between_members_as_percent_of_their_mean_size": null}, "optB88-vdW against rev-vdW-DF2": {"on_each_member's_sign": {"agree": 3, "disagree": 0}, "on_each_pair's_order": {"agree": 0, "disagree": 0, "too_close_to_tell": 3}, "mean_difference": 0.0, "mean_absolute_difference_as_percent_of_the_mean_size": 3.6, "mean_absolute_difference_in_changes_between_members_as_percent_of_their_mean_size": null}, "RPBE against rev-vdW-DF2": {"on_each_member's_sign": {"agree": 3, "disagree": 0}, "on_each_pair's_order": {"agree": 0, "disagree": 0, "too_close_to_tell": 3}, "mean_difference": -8.33, "mean_absolute_difference_as_percent_of_the_mean_size": 5.4, "mean_absolute_difference_in_changes_between_members_as_percent_of_their_mean_size": null}}}, {"quantity": "the width of the film's window of self-limited growth up to 400 °C, in K (25 for each temperature in it)", "methods_and_checks": ["Our own mean-field simulations of thermal ALD on one face of the film, every 25 °C from 50 to 650 °C, with rate constants from plane-wave DFT: rev-vdW-DF2's structures and vibrations, and each functional's single points. Doses are 10 Pa of the precursor for 2 s and 100 Pa of each co-reactant for 10 s. optB88-vdW is close kin to rev-vdW-DF2, and RPBE has no dispersion, which can give a molecule a false barrier to landing. The model has only the film's own surface and buries free carbon only where a quantity says so, so it can miss the decomposition that ends a real window. It assumes that by-products never return, so that an uphill cycle can run, that a dose of Si or B limits itself, and that just one layer of a compound film can react in a cycle, and mixes freely. It also assumes that H and a co-reactant's own species don't crowd the precursor's, though in DFT's layers they do. Many windows rest on that, so a note gives rev-vdW-DF2's value with shared crowding where it differs. Each cycle has its own list of steps, whose choice can change a carbon-bearing precursor's growth hundreds of times, and decide whether there is any. A full layer can jam, since a step's products need their whole size in it, which can give a false lack of growth. Growth can be very sensitive to those sizes: making one residue 7% smaller cut one cycle's a hundredfold, and giving fragments that differ only in H their own sizes, in place of one, moved some onsets by over 200 K, in several functionals alike. Growth counts as the film's where it's near its composition, the precursor doesn't go on depositing with its residues, and no one foreign solid stays favoured, with over one atom a nm² of its foreign elements on the face, through all the doses (in unlimited growth, the precursor's) of the last cycle, or of most of the last ones where they swing. One usually is after some dose, so a real film may be impure. Growth doesn't count as self-limited where a longer dose of the precursor, or of a co-reactant with Al or Zn, was found to raise the deposit steeply, to several layers. All four functionals put every checked deposition from a halide, a carbonyl or RuO4 too far uphill, by about half of its enthalpy's mean size, so a lack of growth, or etching, may be false even where they agree. This model missed our pass mark against published processes (70% of each outcome right, and temperatures within 50 K, better than guessing their median and 75% in order). So did an earlier version, whose cases guided its changes. It ran at its own doses, on flat faces, and is fitted to no case, but wasn't built blind to any. Growth counted, self-limited or not, at any temperature that the paper tried, unless one foreign solid stayed favoured. The figures are rev-vdW-DF2's. Its new cases are too few for a pass. Of 6 processes that grew the metal, it grew it in 3, but all of those are just old cases with one more dose. In 6 that grew an oxide or a nitride, it grew no metal, but nothing else either. For 7 precursors, its temperatures of decomposition were a mean 219 K from the published ones (42% of the absolute temperature; +162 K with its sign), or 120 K (23%; +40 K) if their carbon can become graphite, against 85 K for guessing their median. Many of the published ones are only upper bounds, and one is disputed. On the old cases, which are no test of the changes, it grew the metal in 19 of the 24 that did (RPBE in 4, and rev-vdW-DF2 in 2 if every adsorbate crowds every other), and wrongly in 3 of the 11 that didn't. It was off by 78 K (16%; +58 K) in 18 lowest reported temperatures of growth, against 47 K for guessing, and by 267 K (50%; +255 K) in 8 of decomposition, or 126 K (24%; +37 K) with graphite, against 86 K. Temperatures outside 50 to 650 °C count as those ends, and without graphite 9 of the 15 precursors didn't decompose below 650 °C. Most of the processes that grew the metal burn the ligands of Ru, Rh or Ir, and none confirms the model's growth from a chloride, or of a silicide or an aluminide. The model also missed our pass mark on published processes for Co, Cu, Ni, Pt, W and four nitrides, with no silicide or aluminide among them. They were listed beforehand, but the model was then changed after runs on closely related cycles, and a few weren't calculated. In rev-vdW-DF2 it grew the metal in 13 of 15 that did (7 if every adsorbate crowds every other, and 4 in RPBE), though two of those were only a Cu precursor's own decomposition. The count stayed at 13 until more of nitrogen's steps were added, which made it 14, but that came after these results had been seen, so the gain is no test. It grew the metal in just 2 of 12 more that had been set aside as poorer tests. It grew a conducting nitride in 2 of 10 that did, and only from 450 °C. Of 28 that gave an oxide, another nitride or nothing, it wrongly grew the conductor in 11 (4 with that crowding), and nothing in 14. With O₂ or O₃ as the only co-reactant, all 12 processes of Co, Cu, Ni and W really gave oxides, but it gave the metal in 7. It was off by a mean 122 K (23% of the absolute temperature; +89 K with its sign) in 11 lowest reported temperatures of growth, most of all on the nitrides, against 79 K for guessing their median. In 11 temperatures of decomposition, many only bounds and none on Cu or Ni, it was off by 264 K (51%; +264 K), or 135 K (26%; +84 K) with graphite, against 66 K. Those figures count as 650 °C the 2 that didn't grow below that, and the 7 that didn't decompose (1 with graphite)."], "members": [{"member": "Rh(100)", "note": "With shared crowding, 0 K. The precursor's own deposition leaves 0 K of rev-vdW-DF2's window if its carbon can also become graphite with no barrier. At 325 °C rev-vdW-DF2 favours solid C after Rh(CH2CHCH2)(CO)2, by 0.94 eV an atom. The model keeps such atoms on top, for another dose to remove, so a real film may be less pure, or that solid. The precursor's carbon has no sink in the model's main runs, so any that stays shuts the face, and limits the growth by assumption. A lack of deposition by the precursor alone, or a window's upper end, is therefore no sign that it's stable. In the other limit, if its carbon can also become graphite with no barrier, which may be too easy, the precursor alone first goes on depositing at 175 °C in rev-vdW-DF2. Only bare C atoms and chains become graphite, so any other fragments can jam the face, and delay that by over 100 K. Near or below the simulated amounts of C* and O*, DFT's layers rebuild the face or react, so their saturation is unsure, and a real face may go on reacting.", "rev-vdW-DF2": 200.0, "r²SCAN+rVV10": 150.0, "optB88-vdW": 200.0}, {"member": "Rh(111)", "note": "The precursor's carbon has no sink in the model's main runs, so any that stays shuts the face, and limits the growth by assumption. A lack of deposition by the precursor alone, or a window's upper end, is therefore no sign that it's stable. In the other limit, if its carbon can also become graphite with no barrier, which may be too easy, the precursor alone first goes on depositing at 200 °C in rev-vdW-DF2. Only bare C atoms and chains become graphite, so any other fragments can jam the face, and delay that by over 100 K.", "rev-vdW-DF2": 0.0, "r²SCAN+rVV10": 0.0, "optB88-vdW": 0.0, "RPBE": 0.0}, {"member": "Rh(211)", "note": "With shared crowding, 0 K. The precursor's own deposition leaves 0 K of rev-vdW-DF2's window if its carbon can also become graphite with no barrier. At 300 °C rev-vdW-DF2 favours solid C after Rh(CH2CHCH2)(CO)2, by 1.20 eV an atom. The model keeps such atoms on top, for another dose to remove, so a real film may be less pure, or that solid. In the model all sites are alike, and each fragment and top has the best place that was found, so on this face every site can act as the step's edge, and the terraces have no paths of their own. As the precursor lands, a ligand already lets go of much of its hold on the metal, so its binding includes that, and its first barriers aren't those of the whole molecule. Whether a search finds such a form is partly chance, and can make similar precursors' binding differ by over 2 eV. The precursor's carbon has no sink in the model's main runs, so any that stays shuts the face, and limits the growth by assumption. A lack of deposition by the precursor alone, or a window's upper end, is therefore no sign that it's stable. In the other limit, if its carbon can also become graphite with no barrier, which may be too easy, the precursor alone first goes on depositing at 200 °C in rev-vdW-DF2. Only bare C atoms and chains become graphite, so any other fragments can jam the face, and delay that by over 100 K.", "rev-vdW-DF2": 225.0, "r²SCAN+rVV10": 200.0, "RPBE": 150.0}]}]}